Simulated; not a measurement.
{"formula": "FrAtCl2", "space_group": "R-3m", "property": "relaxed structure and formation energy", "method": {"name": "r²SCAN+rVV10", "program": "our DFT code", "known_error": "On compounds with a large volume per atom in our tests, it missed measured formation enthalpies by 0.06 eV per atom and volumes by 1.7% on average."}, "notes": ["A learned potential took the relaxation's first steps, and DFT finished it. No distortion of lower symmetry was looked for, except any that an order of spins or orbitals brings, so the crystal may be unstable against one.", "The values with spin–orbit coupling rest on a further run, with no atom moved. All the others leave it out. In our tests on six compounds, our DFT code and VASP differed by 0.01 eV per atom on average in the coupling's effect on the formation energy.", "The hull is built from a list of measured and predicted phases of these elements, in the same method. Most of those were relaxed by a learned potential and then loosely by DFT, which in a few left the potential's cell as it was.", "Nearly all the compounds of At and Fr from which the hull is built are copies of like elements' compounds, so a missing competing phase is likelier than usual.", "Spin–orbit coupling, left out unless a result names it, is strong in At. In our r²SCAN tests it raised four astatides' formation energies by 0.2 eV per At atom, lowered KAtF₄'s by as much, and narrowed the astatides' gaps by up to 0.9 eV.", "Astatine and francium have no stable isotopes, so this crystal is radioactive.", "The gap of a halide in r²SCAN+rVV10 is typically 25 to 35% too narrow, by our tests.", "With spin–orbit coupling a gap in r²SCAN+rVV10 is usually too narrow, so it needn't be nearer the real one than the gap without."], "structure": {"cell": {"a": 6.352, "c": 12.566}, "sites": [["Fr", "3a", 0, 0, 0], ["At", "3b", 0, 0, 0.5], ["Cl", "6c", 0, 0, 0.2907]], "relaxed_in": "r²SCAN+rVV10", "before_relaxation": {"source": "a guess, made by putting other elements into another crystal's structure, with its cell estimated from like compounds, by learned potentials and a fit to DFT's volumes", "space_group": "R-3m", "cell": {"a": 6.466, "c": 12.67}, "sites": [["Fr", "3a", 0, 0, 0], ["At", "3b", 0, 0, 0.5], ["Cl", "6c", 0, 0, 0.2909]]}}, "values": {"formation_energy_eV_per_atom": -1.383, "energy_above_hull_meV_per_atom": 0, "band_gap_eV": 2.29, "gap_is_direct": false, "least_direct_gap_eV": 2.65, "density_g_per_cm3": 5.72, "volume_Å3_per_atom": 36.59, "magnetic_order": "none", "formation_energy_with_spin_orbit_eV_per_atom": -1.408, "band_gap_with_spin_orbit_eV": 1.94, "least_direct_gap_with_spin_orbit_eV": 2.2, "dimensions_of_bonding": 3, "is_polar": false, "nearest_neighbours_Å": {"At–Cl": 2.63, "Fr–Cl": 3.65}, "neighbours": {"Fr": "8 Cl (2 at 3.65 and 6 at 3.71 Å) and 6 At at 4.22 Å", "At": "2 Cl at 2.63 Å (180° apart) and 6 Fr at 4.22 Å", "Cl": "1 At at 2.63 Å and 4 Fr (1 at 3.65 and 3 at 3.71 Å)"}, "lowest_mixture_of_other_formulas": [{"formula": "FrAtCl4", "space_group": "C2/c", "share_of_atoms": 0.5, "formation_energy_eV_per_atom": -1.18, "structure_is_by_analogy": true}, {"formula": "FrCl", "space_group": "Pm-3m", "share_of_atoms": 0.333, "formation_energy_eV_per_atom": -2.266, "structure_is_by_analogy": true}, {"formula": "At", "share_of_atoms": 0.167}], "energy_above_that_mixture_meV_per_atom": -37}, "notes_on_the_results": {"notes": ["The formation energy is relative to bcc Fr (a calculated form, as the solid has never been made), solid At₂ (a calculated form, as the solid has never been made) and Cl₂ molecules.", "Another structure of this formula, one built by analogy with a form of CsICl₂, in space group R-3m too but with its atoms arranged differently, lies 109 meV per atom above the crystal.", "The relaxed crystal is itself among the listed phases, one built by analogy with a form of CsICl₂.", "No moments survive from a start with parallel spins.", "The band gap is indirect, from the zone-boundary point k = (0, 0.5, 1) to a point near k = (0, 0, 0.64). The least direct gap lies at a point near k = (0, 0.4, 1.25). Here k is in the reciprocal axes of the conventional cell."]}, "run_times": {"relaxation_and_ground_state": ["The learned potential PET-MAD, first guess at the structure, which DFT may not use (4 atoms): 11 s on 4 vCPUs (AMD EPYC).", "Our DFT code, r²SCAN+rVV10 single point, 2 runs (4 atoms): 9 s (50 k-points) and 22 s (4×4×4 k-mesh, spin-polarised) on 4 vCPUs (Intel Xeon).", "Our DFT code, r²SCAN+rVV10 relaxation, 2 runs (4 atoms): 27 s (7×7×7 k-mesh, 2 steps) and 75 s (4×4×4 k-mesh, 13 steps) on 4 vCPUs (Intel Xeon).", "Our DFT code, r²SCAN+rVV10 single point with band energies, 2 runs (4 atoms, 4×4×4 k-mesh): 9 s (bands at 24 k-points) and 13 s (bands at 52 k-points) on 4 vCPUs (Intel Xeon).", "Our DFT code, r²SCAN+rVV10+SOC single point with band energies (4 atoms, 50 k-points, bands at 11 k-points): 37 s on 4 vCPUs (Intel Xeon).", "Our DFT code, r²SCAN+rVV10+SOC single point with band energies (4 atoms, 50 k-points, with a search for the band edges over many further k-points): 38 s on 16 vCPUs (Intel Xeon).", "Together these used 24 vCPU-minutes."]}}